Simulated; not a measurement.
{"reaction": "RhCl3 + Si2Cl6 → Rh(SiCl3)Cl2 + SiCl4", "what": "Silylation in the gas: Cl on Rh changes places with SiCl3 on the Si of Si2Cl6.", "about": "One reaction of two uncharged molecules in the gas. The first is a precursor for atomic layer or chemical vapour deposition, a fragment of one or the product of its earlier exchanges, and the other a co-reactant, etchant, by-product or radical that it may meet. Such reactions run where doses overlap, and are only analogues of those on a surface. The reaction was listed by rule, so the same pair may react faster in another way, and its molecules may never have been made. Each is taken as a monomer, though some, such as BH3 and many of Al's, dimerise. Formulas show which atoms are joined, and no multiple bonds.", "method": {"program": "PySCF 2.15.1, in Gaussian basis sets with density fitting. Elements beyond Kr have scalar-relativistic core potentials, and lighter ones no relativity.", "search": "The learned potential OrbMol-v2 searched each molecule's shapes, conformers and spins. It sought the path from random guesses with the bonds half made, and by drawing the free molecules together, and followed each saddle down on both sides. Isomers of one complex are taken to interconvert freely.", "structures": "The lowest few forms of each molecule and the lowest path's saddles were relaxed in ωB97X-D3(BJ), in def2-TZVP with def2-SVP on C and H. So were that path's intermediates, and the reactants' complex and the deepest one where the potential binds them by over 34 kJ/mol, in one whole spin. That functional also gave the harmonic vibrations (by finite differences), the dipoles, the Mayer bond orders and the Hirshfeld charges, whose free atoms are spherical, spin-restricted Hartree–Fock ones.", "energies": "Single points on those structures in def2-TZVPD, with no counterpoise correction. ωB97M-V is the main method, and each molecule has the spin that is lowest in it. Open shells are unrestricted, and so is a singlet saddle, pair's complex or molecule with a partly filled d shell, where ωB97X-D3(BJ) finds that lower. Those states were tested for stability only in that functional, from which the others start. The d⁰ molecules of Cr, Ru and Os were tested too, unless a doubt says otherwise, but are taken as open shells only where all four functionals prefer that by 8 kJ/mol or more, since exact exchange favours it. Other singlet molecules are restricted and untested. r²SCAN has no exact exchange, and usually puts barriers too low. Spin–orbit coupling is left out, but for the levels of free O, OH and halogen atoms, which are from separate first-order PBE0 runs in our DFT code.", "CCSD(T)": "On restricted Hartree–Fock orbitals with a frozen core, in def2-TZVPP, plus MP2's change on going to def2-QZVPP. It isn't extrapolated to a complete basis. Transition metals' outer s and p shells, and the d shells of Ga to Br and In to I, are correlated in these valence bases with no counterpoise correction, which overbinds their saddles and complexes (by up to 26 kJ/mol, or 39%, in a few tests in MP2).", "thermal_terms": "Ideal gases at 1 bar, of rigid rotors with unscaled harmonic vibrations, each in one conformer. The entropy of modes under about 100 cm⁻¹ is damped by Grimme's formula. All the methods share these terms."}, "known_errors": ["Against measurements on small molecules, ωB97M-V missed three of our five marks. Its reaction enthalpies are off by 7 kJ/mol on average (8%) in 27 cases with no transition metal, which passed, and by 20 (24%) in 14 with one, which missed. Its 16 rates of abstraction are off threefold on average, which passed. Its 12 other rates are off twentyfold, and their changes between like cases by 106%, which missed. The worst are its only two of transition metals: Ti(NMe2)4 with NH3 is ten million times too slow, for no known reason, and Fe(CO)4 with H2, which changes spin, 20,000 times too fast. Its 20 activation energies are off by 7 kJ/mol (42%), which missed. In that order CCSD(T), which lacks that Ti case, is off by 6%, 16%, elevenfold, eightfold and 21%. Four more cases have no calculated rate. Nearly all the rates are of silanes and germanes, and none is of Mo, W, Ru, Rh or Ir, nor of an exchange between centres, a silylation, an addition to an oxo or a transfer of O.", "In 47 random cases with a rate, most of them small, a separate search from other random starts gave one over ten times higher in 1 (2%), by 300,000 times, and over ten times lower in 2.", "DFT refines only the potential's lowest saddle for a stage, unless that fails. "], "molecules": {"RhCl3": {"spin": "singlet", "other_spins_over_it_kJ_mol": {"triplet": {"ωB97M-V": 8.6, "PW6B95-D3(BJ)": -3.1, "PBE0-D3(BJ)": -10.5, "r²SCAN-D4": -22.6}, "quintet": {"ωB97M-V": 30.4, "PW6B95-D3(BJ)": 22.2, "PBE0-D3(BJ)": 11.1, "r²SCAN-D4": -10.9}}, "reacting_bonds": ["Rh–Cl 2.16 Å, order 1.09"], "charges_e": ["Rh +0.47"], "dipole_D": 2.44, "symmetry_number": 3}, "Si2Cl6": {"spin": "singlet", "reacting_bonds": ["Si–Si 2.31 Å, order 0.90"], "charges_e": ["Si +0.24"], "dipole_D": 0.0, "symmetry_number": 6}, "Rh(SiCl3)Cl2": {"spin": "singlet", "other_spins_over_it_kJ_mol": {"triplet": {"ωB97M-V": 6.4, "PW6B95-D3(BJ)": 2.9, "PBE0-D3(BJ)": -2.1, "r²SCAN-D4": -6.6}}, "reacting_bonds": ["Rh–Si 2.22 Å, order 1.08"], "charges_e": ["Rh +0.35"], "dipole_D": 2.73, "symmetry_number": 1}, "SiCl4": {"spin": "singlet", "reacting_bonds": ["Si–Cl 2.02 Å, order 1.25"], "charges_e": ["Si +0.34"], "dipole_D": 0.01, "symmetry_number": 12}}, "reaction_enthalpy_at_298_K_kJ_mol": {"ωB97M-V": -185.1, "PW6B95-D3(BJ)": -172.0, "PBE0-D3(BJ)": -166.9, "r²SCAN-D4": -165.1, "CCSD(T)": -179.3, "range": "20.0 kJ/mol, 12% of their mean size", "signs": "agree"}, "of_which_zero_point_kJ_mol": 1.4, "reaction_entropy_at_298_K_J_mol_K": -6.5, "ωB97M-V_reaction_free_energy_at_1_bar_kJ_mol": {"100 °C": -183.1, "200 °C": -183.0, "300 °C": -183.1, "400 °C": -183.2}, "paths": [{"whole_spin": "singlet", "tries": 240, "path": "The lowest found, which DFT didn't confirm whole, so it has no rate. A lower one may exist.", "stages": [{"no_saddle_in_DFT": "The potential has one between the reactants' complex and the products' complex. DFT converged one from it, but its descents didn't reach those minima.", "electronic_energy_of_the_potentials_saddle_over_the_free_reactants_kJ_mol": {"ωB97M-V": 75.1, "PW6B95-D3(BJ)": 60.6, "PBE0-D3(BJ)": 66.4, "r²SCAN-D4": 60.4, "range": "14.7 kJ/mol, 22% of their mean size", "signs": "agree"}}], "lowest_complexes_found": [{"what": "the products' complex", "enthalpy_over_the_free_reactants_at_298_K_kJ_mol": {"ωB97M-V": -265.7, "PW6B95-D3(BJ)": -253.8, "PBE0-D3(BJ)": -245.5, "r²SCAN-D4": -239.7, "range": "26.0 kJ/mol, 10% of their mean size", "signs": "agree"}, "entropy_at_298_K_J_mol_K": -194.0, "parting": ["Rh–Cl 2.49 Å, order 0.39", "Si–Si 4.05 Å, order 0.00"], "forming": ["Rh–Si 2.24 Å, order 1.01", "Si–Cl 2.05 Å, order 1.08"], "other_bonds_between_the_two": ["Rh–Cl 2.49 Å, order 0.39"], "charge_on_the_first_reactants_atoms_e": -0.23}, {"what": "the reactants' complex", "enthalpy_over_the_free_reactants_at_298_K_kJ_mol": {"ωB97M-V": -75.7, "PW6B95-D3(BJ)": -75.6, "PBE0-D3(BJ)": -70.6, "r²SCAN-D4": -66.9, "range": "8.8 kJ/mol, 12% of their mean size", "signs": "agree"}, "entropy_at_298_K_J_mol_K": -191.4, "parting": ["Rh–Cl 2.21 Å, order 0.94", "Si–Si 2.33 Å, order 0.90"], "forming": ["Rh–Si 3.57 Å, order 0.00", "Si–Cl 3.17 Å, order 0.10"], "other_bonds_between_the_two": ["Rh–Cl 2.51 Å, order 0.38", "Rh–Cl 2.51 Å, order 0.38"], "charge_on_the_first_reactants_atoms_e": -0.25}]}], "doubts": ["Some of these results are doubtful; see the notes after them."], "notes_on_the_results": {"doubts": ["RhCl3 is lower as a triplet in PW6B95-D3(BJ) (3 kJ/mol) and PBE0-D3(BJ) (10 kJ/mol) and r²SCAN-D4 (23 kJ/mol), but every method's values are for the singlet.", "RhCl3 is lower as a quintet in r²SCAN-D4 (11 kJ/mol), but every method's values are for the singlet.", "Rh(SiCl3)Cl2 is lower as a triplet in PBE0-D3(BJ) (2 kJ/mol) and r²SCAN-D4 (7 kJ/mol), but every method's values are for the singlet."]}, "run_times": ["search over shapes, conformers and spins, with the learned potential OrbMol-v2, 4 runs (4 to 8 atoms): 10 to 47 s each on 4 vCPUs (AMD EPYC, Intel Xeon).", "ωB97X-D3(BJ) relaxations and vibrations, and single points in four functionals, in PySCF, 2 runs (4 to 7 atoms): 2,170 to 7,352 s each on 16 vCPUs (AMD EPYC).", "ωB97X-D3(BJ) relaxations and vibrations, and single points in four functionals, in PySCF, 2 runs (5 to 8 atoms): 105 to 576 s each on 8 vCPUs (AMD EPYC).", "search for a reaction's path, with the learned potential OrbMol-v2, 2 runs (12 atoms): 487 to 621 s each on 16 vCPUs (AMD EPYC).", "ωB97X-D3(BJ) saddle search and vibrations, and single points in four functionals, in PySCF (12 atoms): 9,142 s on 32 vCPUs (AMD EPYC).", "ωB97X-D3(BJ) relaxation of a complex, its vibrations, and single points in four functionals, in PySCF, 2 runs (12 atoms): 2,346 to 3,718 s each on 32 vCPUs (AMD EPYC).", "CCSD(T) in a triple-zeta basis, and MP2 in that and a quadruple-zeta one, in PySCF, 2 runs (4 to 5 atoms): 164 to 411 s each on 8 vCPUs (AMD EPYC).", "CCSD(T) in a triple-zeta basis, and MP2 in that and a quadruple-zeta one, in PySCF, 2 runs (7 to 8 atoms): 1,452 to 1,638 s each on 16 vCPUs (AMD EPYC).", "search for forms with a further donor on the metal, with the learned potential OrbMol-v2 (7 atoms): 17 s on 8 vCPUs (AMD EPYC)."]}